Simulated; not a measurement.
{"title": "Ordered monolayers of R–NH₂ (R = butyl) on bare wurtzite ZnO(10-10)", "method": "Plane-wave PAW DFT in VASP 6.6.1, at 0 K with no vibrations. rev-vdW-DF2 relaxed the structures, and r²SCAN+rVV10, optB88-vdW and BEEF-vdW are single points on those. The three vdW-DFs use VASP's recommended PAW datasets at 500 eV, and r²SCAN+rVV10 harder ones at 600 eV. The single points have real-space projectors, a dipole correction and on a metal a finer mesh of k-points than the relaxations. Smearing is Gaussian, of 0.15 eV on a metal and otherwise 0.03, and energies are extrapolated to none. At each density, rigid molecules with extended chains were packed from random starts, the learned potential PET-MAD-S with D3 relaxed and varied the best of those, and DFT relaxed the lowest few. The free molecule is the lowest of up to four conformers, with its chain extended. A second search on the potential began from the lowest arrangements of the heads and their protons that it had found with ethyl tails.", "known_errors": "This kind of calculation missed our marks against measured monolayers, each of which was compared at its measured density, or else at the one with the lowest energy per molecule. For 33 layers the change of work function was off by 0.5 to 0.6 eV (69 to 87%, by the functional), mostly too negative, which is about as poor as guessing one value. Only 8 of those were measured from a clean face, and there rev-vdW-DF2 was off by 0.4 eV (56%). The tilts of 22 were off by 23° (109%), mostly too large. The thicknesses of 13 were off by 18%, and the densities of 18 by 19%, both mostly too small. The energies are unchecked. A second, harder search of 55 random layers found a packing over 0.1 eV lower for 3 of them, by up to 0.3 eV (16%). It moved their changes of work function, which depend strongly on the packing, by about 0.14 eV (12%) on average, and by up to 1.6 eV. Finer k-points moved 16 layers' energies by at most 0.02 eV (0.3% on average). The layer is a perfect crystal with at most three molecules in its cell, on a flat face. So small a cell can space the heads unevenly, which overstates a layer's crowding. A real layer has disordered chains, domains and pinholes, and may rebuild the face, as thiolates do on Cu, Ag and Au by binding adatoms. The search started from the stated form of the head, with acidic protons free to move, so another form may be lower. No barrier to forming the layer, or to its falling apart, was calculated. The energies leave out the entropy that a gas loses on binding, and any solvent, so they don't by themselves say which density forms. ", "face": {"name": "bare wurtzite ZnO(10-10)", "made": "The slab was cut from the bulk crystal, with 4 bilayers, of which the lowest 2 are held. Its back is bare and relaxed. It keeps the lattice constants of r²SCAN+rVV10, and was relaxed again in each layer's own cell."}, "molecule": {"formula": "C₄H₁₁N", "smiles": "NCCCC", "R": "butyl"}, "equation": "R–NH₂ → RNH₂*", "notation": "* marks what is on the face, and a negative energy is downhill from the clean face and the gas. A tilt is from the face's normal, and the thickness runs from the clean face's highest atom to each molecule's highest, both other than H, and is averaged over the cell's molecules. The change of work function is that of the vacuum level over the face, against that under the slab. It leaves out band bending.", "layers": [{"molecules_per_nm²": 4.47, "area_per_molecule_Å²": 22.3, "molecules_in_the_cell": 3, "k_points": "2×3", "energy_of_the_equation_per_molecule_eV": {"rev-vdW-DF2": -1.53, "r²SCAN+rVV10": -1.66, "optB88-vdW": -1.73, "BEEF-vdW": -1.17}, "energy_per_area_in_rev-vdW-DF2_eV_per_nm²": -6.8, "change_of_work_function_eV": {"rev-vdW-DF2": -2.6, "r²SCAN+rVV10": -2.59, "optB88-vdW": -2.6, "BEEF-vdW": -2.57}, "tilt_of_each_tail_degrees": [54, 50, 44], "thickness_Å": 5.2, "gauche_bonds_within_the_cell's_tails": 0, "each_molecule's_bonds_to_the_face_Å": ["N–Zn 2.06", "N–Zn 2.10", "N–Zn 2.13"], "packings_relaxed_with_the_potential": 234, "DFT's_other_packings_above_it_eV_per_molecule": [0.01, 0.01]}, {"molecules_per_nm²": 3.98, "area_per_molecule_Å²": 25.1, "molecules_in_the_cell": 2, "k_points": "2×3", "energy_of_the_equation_per_molecule_eV": {"rev-vdW-DF2": -1.62, "r²SCAN+rVV10": -1.74, "optB88-vdW": -1.81, "BEEF-vdW": -1.26}, "energy_per_area_in_rev-vdW-DF2_eV_per_nm²": -6.4, "change_of_work_function_eV": {"rev-vdW-DF2": -2.46, "r²SCAN+rVV10": -2.45, "optB88-vdW": -2.47, "BEEF-vdW": -2.43}, "tilt_of_each_tail_degrees": [52, 60], "thickness_Å": 4.7, "gauche_bonds_within_the_cell's_tails": 0, "each_molecule's_bonds_to_the_face_Å": ["N–Zn 2.09", "N–Zn 2.07"], "packings_relaxed_with_the_potential": 236, "DFT's_other_packings_above_it_eV_per_molecule": [0.02, 0.02]}, {"molecules_per_nm²": 2.98, "area_per_molecule_Å²": 33.5, "molecules_in_the_cell": 1, "k_points": "3×3", "energy_of_the_equation_per_molecule_eV": {"rev-vdW-DF2": -1.81, "r²SCAN+rVV10": -1.97, "optB88-vdW": -2.02, "BEEF-vdW": -1.38}, "energy_per_area_in_rev-vdW-DF2_eV_per_nm²": -5.4, "change_of_work_function_eV": {"rev-vdW-DF2": -2.05, "r²SCAN+rVV10": -2.05, "optB88-vdW": -2.06, "BEEF-vdW": -2.03}, "tilt_of_each_tail_degrees": [76], "thickness_Å": 3.3, "gauche_bonds_within_the_cell's_tails": 0, "each_molecule's_bonds_to_the_face_Å": ["N–Zn 2.07"], "packings_relaxed_with_the_potential": 209, "DFT's_other_packings_above_it_eV_per_molecule": [0.08, 0.1]}], "between_the_densities": {"molecules_per_nm²_with_the_lowest_energy_per_molecule": {"rev-vdW-DF2": 2.98, "r²SCAN+rVV10": 2.98, "optB88-vdW": 2.98, "BEEF-vdW": 2.98}, "one_density_is_within_0.05_eV_of_the_lowest_in_every_method": true, "energy_of_each_added_molecule_eV": {"from 2.98 to 3.98 per nm²": {"rev-vdW-DF2": -1.0, "r²SCAN+rVV10": -1.1, "optB88-vdW": -1.2, "BEEF-vdW": -0.9}, "from 3.98 to 4.47 per nm²": {"rev-vdW-DF2": -0.8, "r²SCAN+rVV10": -1.0, "optB88-vdW": -1.0, "BEEF-vdW": -0.4}}, "note": "An added molecule's energy is a small difference between two layers, which magnifies their errors several times."}, "structure_of_one_layer": {"molecules_per_nm²": 4.47, "cell_Å": [[12.903, 0.0, 0.0], [0.0, 5.196, 0.0], [0.0, 0.0, 36.0]], "atoms_Å": ["Zn 1.61 0.16 1.34 held", "O 1.61 1.97 1.00 held", "Zn 12.90 2.58 1.82 held", "O 12.90 4.54 1.96 held", "Zn -0.00 5.18 3.88 held", "O 0.00 1.94 3.77 held", "Zn 1.62 2.56 4.68 held", "O 1.61 4.53 4.76 held", "Zn 1.63 5.14 6.67", "O 1.65 1.93 6.58", "Zn 0.03 2.55 7.50", "O 0.00 4.53 7.60", "Zn 0.01 5.13 9.53", "O 12.91 1.92 9.41", "Zn 1.59 2.61 10.42", "O 1.61 4.53 10.47", "Zn 4.83 0.16 1.34 held", "O 4.84 1.97 1.00 held", "Zn 3.22 2.58 1.82 held", "O 3.22 4.54 1.96 held", "Zn 3.22 5.18 3.88 held", "O 3.23 1.94 3.77 held", "Zn 4.84 2.56 4.68 held", "O 4.84 4.53 4.76 held", "Zn 4.84 5.15 6.67", "O 4.85 1.94 6.60", "Zn 3.24 2.54 7.60", "O 3.24 4.53 7.62", "Zn 3.24 5.12 9.54", "O 3.22 1.93 9.49", "Zn 4.81 2.62 10.45", "O 4.84 4.53 10.51", "Zn 8.06 0.16 1.34 held", "O 8.06 1.97 1.00 held", "Zn 6.45 2.58 1.82 held", "O 6.45 4.54 1.96 held", "Zn 6.45 5.18 3.88 held", "O 6.45 1.94 3.77 held", "Zn 8.07 2.56 4.68 held", "O 8.06 4.53 4.76 held", "Zn 8.05 5.14 6.66", "O 8.03 1.93 6.58", "Zn 6.44 2.53 7.62", "O 6.45 4.52 7.63", "Zn 6.46 5.11 9.55", "O 6.46 1.93 9.52", "Zn 8.06 2.62 10.46", "O 8.07 4.53 10.51", "Zn 11.28 0.16 1.34 held", "O 11.29 1.97 1.00 held", "Zn 9.68 2.58 1.82 held", "O 9.67 4.54 1.96 held", "Zn 9.68 5.18 3.88 held", "O 9.68 1.94 3.77 held", "Zn 11.29 2.56 4.68 held", "O 11.29 4.53 4.76 held", "Zn 11.29 5.15 6.66", "O 11.29 1.94 6.59", "Zn 9.64 2.54 7.51", "O 9.67 4.52 7.60", "Zn 9.67 5.12 9.51", "O 9.65 1.92 9.43", "Zn 11.29 2.75 9.98", "O 11.28 4.56 10.48", "N 1.43 1.45 12.12", "C 0.21 1.47 12.94", "C -0.12 2.86 13.47", "C -1.21 2.81 14.55", "C -1.59 4.19 15.09", "H 1.55 0.49 11.66", "H 2.24 1.62 12.72", "H 0.31 0.76 13.79", "H -0.62 1.07 12.32", "H 0.80 3.30 13.91", "H -0.43 3.52 12.64", "H -0.87 2.16 15.38", "H -2.10 2.32 14.13", "H -0.73 4.68 15.56", "H -1.94 4.84 14.27", "H -2.39 4.12 15.84", "N 5.17 1.45 12.16", "C 4.55 1.49 13.50", "C 4.09 2.88 13.94", "C 3.40 2.84 15.30", "C 2.94 4.21 15.80", "H 5.04 0.49 11.69", "H 6.18 1.59 12.24", "H 5.24 1.09 14.26", "H 3.69 0.79 13.49", "H 4.96 3.56 13.97", "H 3.42 3.32 13.17", "H 4.08 2.39 16.05", "H 2.53 2.16 15.25", "H 3.79 4.89 15.95", "H 2.26 4.69 15.08", "H 2.40 4.13 16.76", "N 8.64 1.43 12.14", "C 8.23 1.47 13.56", "C 7.94 2.87 14.08", "C 7.58 2.84 15.57", "C 7.22 4.20 16.15", "H 8.44 0.48 11.70", "H 9.66 1.56 12.07", "H 9.01 0.99 14.19", "H 7.34 0.83 13.67", "H 8.82 3.51 13.91", "H 7.13 3.32 13.49", "H 8.43 2.41 16.14", "H 6.74 2.14 15.72", "H 8.06 4.91 16.07", "H 6.36 4.65 15.62", "H 6.94 4.13 17.21"]}, "run_times": ["rev-vdW-DF2 relaxation of a molecule in VASP, with the learned potential PET-MAD-S choosing the steps, 2 runs (16 atoms): 189 to 276 s each on 32 vCPUs (AMD EPYC).", "single points of a molecule in VASP, in rev-vdW-DF2, optB88-vdW, BEEF-vdW (16 atoms): 224 s on 32 vCPUs (AMD EPYC).", "single points of a molecule in VASP, in r²SCAN+rVV10 (16 atoms): 197 s on 32 vCPUs (Intel Xeon).", "search over packings with the learned potential PET-MAD-S and D3, 12 runs (68 to 112 atoms): 185 to 730 s each on 32 vCPUs (AMD EPYC, Intel Xeon).", "rev-vdW-DF2 relaxation in VASP, with the learned potential PET-MAD-S choosing the steps, 10 runs (64 to 112 atoms): 395 to 782 s each on 32 vCPUs (AMD EPYC, Intel Xeon).", "single points in VASP, in rev-vdW-DF2, optB88-vdW, BEEF-vdW, 3 runs (64 to 112 atoms): 702 to 945 s each on 32 vCPUs (AMD EPYC).", "single points in VASP, in r²SCAN+rVV10, 6 runs (32 to 112 atoms): 328 to 1,813 s each on 32 vCPUs (AMD EPYC).", "single points in VASP, in rev-vdW-DF2, with spin, 2 runs (80 to 112 atoms): 351 to 754 s each on 32 vCPUs (AMD EPYC).", "rev-vdW-DF2 relaxation in VASP, with the learned potential PET-MAD-S choosing the steps, 9 runs (32 to 48 atoms): 309 to 1,682 s each on 16 vCPUs (AMD EPYC, Intel Xeon).", "single points in VASP, in rev-vdW-DF2, optB88-vdW, BEEF-vdW, 3 runs (32 to 48 atoms): 625 to 1,172 s each on 16 vCPUs (AMD EPYC).", "search over packings with the learned potential PET-MAD-S and D3, 6 runs (42 to 48 atoms): 179 to 283 s each on 16 vCPUs (AMD EPYC, Intel Xeon).", "single points in VASP, in rev-vdW-DF2, with spin (48 atoms): 311 s on 16 vCPUs (AMD EPYC)."]}